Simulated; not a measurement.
{"film": "amorphous In–Sb oxide (In:Sb = 5:1)", "defect": "an oxygen vacancy", "series": "Oxygen vacancies in amorphous In–Sb oxide (In:Sb = 5:1), from site to site", "method": "Plane-wave PAW DFT in our DFT code, at the one k-point (¼, ¼, ¼) and at the film's own fixed lattice. r²SCAN found the structures, with the middle of a smooth cutoff at 330 eV in the searches and then at 540 eV. HSE06, DD-PBE0 and HISS are single points at those structures, at 510 eV. DD-PBE0 has 1/ε∞ = 0.25 of exact exchange, by the film's calculated ε∞, and HISS is a double range-separated hybrid. An even number of electrons was relaxed without spin, and then tested for a lower magnetic state in r²SCAN, but in the hybrids only at saddles with a narrow gap. \"HSE06, relaxed\" is no single point, but has each structure converged again in HSE06. At each charge DFT relaxed starting structures about the site, and for a full shell that stayed there a learned potential proposed more. The lowest form at the site was taken, which needn't be the lowest in the cell. Where hops were searched, it then settled, step by step, into any lower minimum that it reaches with its electrons kept, either over less than 0.2 eV or, if that minimum is no hop away, by a way no higher than its lowest hop. Values are for the settled form unless they say otherwise. A vacancy lies at that O site of the perfect film which is left over when all O are matched to those by the least movement, so it can move while trapped electrons stay on some of the same metals. An ionised one often settles at another site, and its main level then includes that move. Annealing, which wasn't done, would let an ionised one find lower sites and the glass close up further about it, and so raise its levels. Where no other start held two electrons, some moved metals or an O by 1 to 3 Å to make room for them, and how fast such a form arises is unknown. A hop moves an O or H by over 1.5 Å to another site, or changes what an H is bonded to. It keeps any trapped electrons at every minimum and saddle on its way, and in r²SCAN has a barrier back of at least 0.15 eV. Its barrier is r²SCAN's highest saddle over the start, with no zero-point energy or correction for images. Where it has several, those within 0.1 eV of that one were tested too, and some lower ones, as where its prefactor is large. Its rate adds the waiting time over any of them that lengthens the wait by a quarter or more in some method. An untested one may still be the slowest. A rate is along that one way, and counts no time in any minimum but the start. A hop's end may fall further. A single hop may be undone, so these aren't the activation energies of diffusion. Climbing-image nudged elastic bands (NEBs) ran towards the likeliest neighbouring minima. A saddle was sought at each hump, and any that converged was relaxed down both sides, until saddles, or NEBs with no hump, joined the two ends, or a few rounds had run. The lowest hops found are given, with each sort of end in turn. Rates are from harmonic transition-state theory with quantum modes and no thermal expansion, times Skodje and Truhlar's tunnelling factor for a parabolic barrier. A prefactor is one saddle's rate divided by exp(−barrier/kT), so it includes the zero-point energy, which the barrier leaves out. Every method's rate has r²SCAN's prefactor, in which any other mode within 15 cm⁻¹ of zero counts as 15. The modes are the whole cell's, at the lower cutoff. Structures and charges are r²SCAN's. A metal counts as bonded to O and to H within 2.65 and 2.45 Å for In and 2.55 and 2.25 Å for Sb. A bond to O is broken or made if it passes that by 0.15 Å on both sides. Coordinates are in Å from the O, the vacant site, the H or the middle of two H.", "film's_making": "The film is modelled by 6 cubic and periodic cells of 160 atoms, with no surface and no hydrogen of their own. They're fully oxidised (In at +3, Sb at +5), so no cation dopes them, and they have no carriers. A learned potential cooled each from a melt, at 30 K/ps from 1,900 to 700 K, at no pressure. Its cations began mixed at random, and cells so small can't show whether they would separate. 4 more of this film's cells were dropped for an O–O bond. r²SCAN relaxed the cells to zero pressure, though a cube keeps a shear stress, mostly of 1 to 2 GPa, and aged them: it put a vacancy (neutral, and +2) or a proton at each O, or a hydride beside each metal atom, relaxed, undid that and relaxed again, and kept forms that were over 0.04 eV lower with no O–O or metal–metal bond. A wider search can still find lower ones. A sputtered or ALD film isn't made so, and its structure may differ.", "known_errors": "A random sample of defects was repeated, across some tens of amorphous oxides of In or Sn with various other cations. At the same structures, 55 r²SCAN barriers differed in VASP by 0.04 eV (root mean square; 5% of their mean). Against the RPA at the same structures, 227 barriers differed by 14% of their mean in r²SCAN, 8% in HSE06, 7% in DD-PBE0 and 18% in HISS (root mean squares). On average r²SCAN's were 7% lower, and HISS's 7% higher. The following tests are of the same methods in amorphous In–Ga–Zn oxides, and not in this film. At 34 sites r²SCAN's search was repeated with twice the effort and another seed. Of their 50 lowest barriers, 37 stayed within 0.05 eV. The rest moved by a median of 24%, and three several-fold, mostly as the defect began in another form. At the full cutoff and with opposite finite differences, 12 hops' r²SCAN prefactors moved by 0.08 of a decade (root mean square; 20%), but the harmonic approximation itself wasn't tested. Converged again in cells eight times as large, in r²SCAN at the lower cutoff, 61 barriers moved by 0.10 eV (root mean square; 12% of their mean), and most where the defect rearranges the film widely. Nine more had saddles whose filled level lay over r²SCAN's conduction edge or within 0.3 eV of it, and at least four of those ionised. Even with their electrons kept at the defect, the nine fell by 25% on average (17% in HSE06 at those structures), and two by over 75%. ", "lab_check": "Nothing that this method gives for defects in this film has been checked against measurements. Against six measured amorphous oxides with Sn or Mg, HSE06's gaps were on average 31% too narrow, and HISS's and DD-PBE0's 12 and 15% off (root mean squares). What follows is of the same method in oxides of In, Ga and Zn alone. We found no measured barrier or rate that is known to be this defect's, so these values are unchecked. Models of films' anneals and transistors' drift that were built on like calculations have missed their tests against measurements.", "cell": {"atoms": "In50 Sb10 O100", "side_Å": 12.76, "film's_density_g/cm³": 6.74}, "site": "cell 4, site 136 (In3Sb), an O that was chosen at random, apart from its cell's others", "charges": [{"charge": "+2", "start": {"vacant_O_site_in_the_perfect_film": {"its_metals_(and_how_many_O_each_has)": "Sb at 2.07 Å (6 O), In at 2.24 Å (6 O), In at 2.26 Å (5 O), In at 2.35 Å (6 O)", "Bader_charge_e": -1.32, "electron's_potential_energy_over_the_mean_at_O_eV": -0.46}}, "search": "13 relaxations at neighbouring places, 23 NEBs and 24 saddles", "hops": [{"hop": "the vacancy moves", "saddles_on_the_way": 2, "film's_change": {"furthest_move": "O by 2.10 Å", "move_over_0.5_Å": "25 O and 13 In", "bonds_broken": "14 In–O and 1 Sb–O", "bonds_made": "20 In–O"}, "saddle": {"its_unstable_mode_moves_most": "In", "moving_O's_metals": "In at 2.11 Å (6 O), In at 2.12 Å (6 O), In at 2.17 Å (5 O)", "atoms_within_3.5_Å_of_the_moving_O_xyz": "O 0.00 0.00 0.00; In -1.47 1.24 0.87; In 1.99 -0.40 0.61; In -1.03 -1.32 -1.38; O -1.88 1.34 -1.32; In -0.03 1.83 -2.15; O 0.51 -0.42 -2.77; O -1.68 -2.21 0.67; O 1.56 -2.63 0.20; In 0.14 -2.54 1.88; O 2.47 1.49 1.37; O 1.46 -1.10 2.65; O -0.20 1.24 3.12; O 3.12 -0.57 -1.11; O -2.48 -0.03 2.44; O -0.74 3.24 1.08", "imaginary_wavenumber_cm⁻¹": 47}, "end": {"metals_about_the_emptied_site": "In3"}, "end_over_the_start_eV": {"r²SCAN": 0.02, "HSE06": 0.05, "DD-PBE0": 0.05, "HISS": 0.07, "HSE06, relaxed": 0.05}, "barrier_eV": {"r²SCAN": 0.76, "HSE06": 0.84, "DD-PBE0": 0.85, "HISS": 0.96, "HSE06, relaxed": 0.83}, "barrier's_range_across_methods": {"eV": 0.19, "percent_of_their_mean": 23}, "zero-point_change_eV": -0.05, "rates": {"100 °C": {"prefactor_THz": 400.0, "log10_of_the_rate_per_second": {"r²SCAN": 4.3, "HSE06": 3.2, "DD-PBE0": 3.2, "HISS": 1.7, "HSE06, relaxed": 3.4}, "range_in_decades": 2.6}, "250 °C": {"prefactor_THz": 360.0, "log10_of_the_rate_per_second": {"r²SCAN": 7.2, "HSE06": 6.4, "DD-PBE0": 6.4, "HISS": 5.4, "HSE06, relaxed": 6.5}, "range_in_decades": 1.9}, "400 °C": {"prefactor_THz": 340.0, "log10_of_the_rate_per_second": {"r²SCAN": 8.8, "HSE06": 8.2, "DD-PBE0": 8.2, "HISS": 7.4, "HSE06, relaxed": 8.3}, "range_in_decades": 1.4}}}, {"hop": "the vacancy moves", "saddles_on_the_way": 2, "film's_change": {"furthest_move": "O by 1.89 Å", "move_over_0.5_Å": "9 O and 3 In", "bonds_broken": "12 In–O and 1 Sb–O", "bonds_made": "14 In–O"}, "saddle": {"its_unstable_mode_moves_most": "O", "moving_O's_metals": "In at 2.15 Å (6 O), In at 2.29 Å (6 O), In at 2.36 Å (6 O), In at 2.56 Å (6 O), In at 2.57 Å (7 O)", "atoms_within_3.5_Å_of_the_moving_O_xyz": "O 0.00 0.00 0.00; In -0.85 -1.86 -0.65; In 2.03 -1.03 0.13; In -2.03 0.84 0.85; O -1.16 2.21 -0.46; In -0.24 1.13 -2.28; In 1.05 2.35 0.11; O 2.61 0.86 -0.39; O -2.68 -0.97 -0.05; O 1.73 -0.27 2.28; O 1.13 -2.55 -0.91; O -0.47 -1.10 -2.77; O -0.78 2.05 2.62; O -0.69 -3.05 1.54", "imaginary_wavenumber_cm⁻¹": 72}, "end": {"metals_about_the_emptied_site": "In4"}, "end_over_the_start_eV": {"r²SCAN": 0.33, "HSE06": 0.57, "DD-PBE0": 0.57, "HISS": 0.79, "HSE06, relaxed": 0.6}, "barrier_eV": {"r²SCAN": 1.04, "HSE06": 1.24, "DD-PBE0": 1.24, "HISS": 1.44, "HSE06, relaxed": 1.28}, "barrier's_range_across_methods": {"eV": 0.4, "percent_of_their_mean": 32}, "zero-point_change_eV": -0.07, "other_saddles_that_slow_it": [{"over_r²SCAN's_highest_eV": {"r²SCAN": -0.07, "HSE06": -0.25, "DD-PBE0": -0.25, "HISS": -0.43}, "imaginary_wavenumber_cm⁻¹": 93, "zero-point_change_eV": -0.02, "prefactor_THz": {"100 °C": 34.0, "250 °C": 35.0, "400 °C": 35.0}}], "rates": {"100 °C": {"prefactor_THz": 75.0, "log10_of_the_rate_per_second": {"r²SCAN": -0.3, "HSE06": -2.9, "DD-PBE0": -2.8, "HISS": -5.6, "HSE06, relaxed": -3.4}, "range_in_decades": 5.3}, "250 °C": {"prefactor_THz": 57.0, "log10_of_the_rate_per_second": {"r²SCAN": 3.6, "HSE06": 1.8, "DD-PBE0": 1.8, "HISS": -0.1, "HSE06, relaxed": 1.5}, "range_in_decades": 3.7}, "400 °C": {"prefactor_THz": 50.0, "log10_of_the_rate_per_second": {"r²SCAN": 5.8, "HSE06": 4.4, "DD-PBE0": 4.4, "HISS": 2.9, "HSE06, relaxed": 4.1}, "range_in_decades": 2.8}}, "notes": ["Its rates count the other saddle given too, while the barrier and the prefactor beside them are those of r²SCAN's highest alone. A height over it is from single points at both saddles, as the search left them, with spin tested only at a narrow gap. Relaxed HSE06 takes HSE06's."]}, {"hop": "the vacancy moves", "saddles_on_the_way": 2, "film's_change": {"furthest_move": "O by 2.39 Å", "move_over_0.5_Å": "9 O and 1 In", "bonds_broken": "7 In–O and 1 Sb–O", "bonds_made": "6 In–O"}, "saddle": {"its_unstable_mode_moves_most": "O", "moving_O's_metals": "Sb at 1.86 Å (5 O), In at 2.03 Å (5 O)", "atoms_within_3.5_Å_of_the_moving_O_xyz": "O 0.00 0.00 0.00; Sb 1.38 1.19 0.38; In -0.89 -1.80 0.24; O -2.50 -0.19 0.13; O -0.12 2.30 1.09; O 2.60 -0.07 -0.52; In -1.55 1.06 2.05; O 1.80 -2.30 0.93; O -0.61 -2.03 2.31; In -2.59 1.19 -1.44; O -0.30 -3.03 -1.30; O 2.02 2.55 -0.77; O -1.11 2.63 -1.79; O 0.61 0.53 -3.38", "imaginary_wavenumber_cm⁻¹": 129}, "end": {"metals_about_the_emptied_site": "In3Sb"}, "end_over_the_start_eV": {"r²SCAN": 1.17, "HSE06": 1.06, "DD-PBE0": 1.06, "HISS": 0.95, "HSE06, relaxed": 1.03}, "barrier_eV": {"r²SCAN": 1.52, "HSE06": 1.57, "DD-PBE0": 1.57, "HISS": 1.6, "HSE06, relaxed": 1.55}, "barrier's_range_across_methods": {"eV": 0.08, "percent_of_their_mean": 5}, "zero-point_change_eV": -0.01, "rates": {"100 °C": {"prefactor_THz": 4.9, "log10_of_the_rate_per_second": {"r²SCAN": -7.9, "HSE06": -8.5, "DD-PBE0": -8.5, "HISS": -8.9, "HSE06, relaxed": -8.3}, "range_in_decades": 1.0}, "250 °C": {"prefactor_THz": 4.9, "log10_of_the_rate_per_second": {"r²SCAN": -2.0, "HSE06": -2.4, "DD-PBE0": -2.4, "HISS": -2.7, "HSE06, relaxed": -2.2}, "range_in_decades": 0.7}, "400 °C": {"prefactor_THz": 4.9, "log10_of_the_rate_per_second": {"r²SCAN": 1.3, "HSE06": 0.9, "DD-PBE0": 0.9, "HISS": 0.7, "HSE06, relaxed": 1.1}, "range_in_decades": 0.6}}}]}, {"charge": "0", "start": {"vacant_O_site_in_the_perfect_film": {"its_metals_(and_how_many_O_each_has)": "Sb at 2.07 Å (6 O), In at 2.24 Å (6 O), In at 2.26 Å (5 O), In at 2.35 Å (6 O)", "Bader_charge_e": -1.32, "electron's_potential_energy_over_the_mean_at_O_eV": -0.46}, "trapped_electrons": {"of_the_highest_filled_level": "Sb with 5 O has 21% (and gains 0.87 e), In with 6 O has 6% (and gains 0.13 e)", "closest_of_those_metals": "Sb–In at 2.95 Å, against 3.28 in the perfect film"}}, "search": "14 relaxations at neighbouring places, 21 NEBs and 26 saddles", "ionising": "It can give electrons to the conduction band. In r²SCAN the lowest such way found has its top 0.06 eV over the start. That is only an upper bound, and has no rate, since the band lies well over its true edge at this k-point.", "hops": "None with a converged saddle and its electrons trapped all the way was found within about 3.5 eV, which doesn't show that there is none.", "notes": ["The search went on past any minimum in which its electrons stayed on the same two metals, or in the same lone pair of a Sn, Sb or Ge, and counted that as its own site."]}], "note_on_the_runs": "A run of rough relaxations has up to four, with the time of all and the steps of the longest.", "run_times": ["rough r²SCAN relaxations of a search, in our DFT code, 8 runs (159 atoms): 239 to 1,345 s each on 4 vCPUs (AMD EPYC, AMD EPYC 9755, Intel Xeon).", "rough r²SCAN bands, with their saddles and descents, in our DFT code, 44 runs (159 atoms): 298 to 5,992 s each on 4 vCPUs (AMD EPYC, AMD EPYC 9755, Intel Xeon).", "r²SCAN saddle search and single point, in our DFT code, 4 runs (159 atoms): 342 to 704 s each on 8 vCPUs (AMD EPYC, Intel Xeon).", "single points in HSE06, DD-PBE0, HISS, with the search for lower states, in our DFT code, 6 runs (159 atoms): 36 to 68 s each on one H100.", "HSE06 saddle search and single point, in our DFT code, 3 runs (159 atoms): 31 to 45 s each on one H100.", "r²SCAN relaxation and single point, in our DFT code, 3 runs (159 atoms): 187 to 358 s each on 8 vCPUs (AMD EPYC, Intel Xeon).", "HSE06 relaxation and single point, in our DFT code, 3 runs (159 atoms): 23 to 31 s each on one H100.", "the whole cell's rough r²SCAN force constants, by finite differences, in our DFT code, 5 runs (159 atoms): 163 to 211 s each on one H100.", "single points in r²SCAN, HSE06, DD-PBE0, HISS, with the search for lower states, in our DFT code, 2 runs (159 atoms): 43 to 51 s each on one H100."]}